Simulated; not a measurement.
{"subject": "a clean grain boundary", "material": "NiAl (CsCl type)", "boundary": "Σ17 (530)[001] symmetric tilt boundary", "method": "Plane-wave PAW DFT in our DFT code, at 0 K, without vibrations or spin–orbit coupling. The cell is a periodic bicrystal of 112 atoms, with two equivalent boundaries about 14 Å apart. r²SCAN relaxed its atoms (to 0.01 eV/Å, from a shaken start in place of the program's test for saddles) and its third vector, with the other two held at r²SCAN's bulk lattice. The boundary's energy is the bicrystal's excess over the perfect crystal, on the same k-points in the plane. The work of separation is the energy to part one boundary into two faces in the same repeat, so it has no plastic work and no larger reconstruction. The faces are as the cut leaves them, and may keep part of the boundary. r²SCAN relaxed the faces on a coarser mesh, and their energy is on the bicrystal's. The values in PBEsol and RPBE are single points on r²SCAN's structures, scaled evenly to each method's own bulk volume. The bicrystal's mesh has 72 k-points, a Gaussian smearing of 0.15 eV is extrapolated to none, and the smooth cutoff's middle is 480 eV in r²SCAN, 450 eV in PBEsol and 450 eV in RPBE. The search for lower electronic states was on for these energies.", "search": "Potentials only proposed the structures. 435 trials, many with annealing, varied the grains' slide and the boundary's number of atoms, in repeats of up to 2 coincidence cells, at the crystal's own composition. Most ran on the learned potential NEP89, and the learned potential PET-MAD ranked the best. The first two searches, which were independent, ended on the same energy. r²SCAN relaxed 4 candidates, and this is the lowest that ended soundly, or the simplest within 0.003 J/m² plus 0.7% of it. The cut is the weakest that the potential found among 84 flat and wavy ones, with the two weakest compared in r²SCAN.", "lab_check": "Our energies of conducting compounds' boundaries have no lab check, as we found no usable measurement.", "our_tests": "These are of samples from all our crystals. Of 62 boundaries searched again, about three times as long and from other seeds, 4 fell by 3 to 5% in energy and no other by over 1%. In 30, grains 1.7 times as thick changed the energy by 1.3% on average (at most 6.5%), and the excess volume by 0.03 Å (10% of its mean). Relaxing 13 again, with no symmetry and the program's own tolerances and test for saddles, left 12 within 0.5%, while one grain of the other transformed. On six, VASP's r²SCAN was within 3% of our DFT code's in the work of separation, and in the energy within 4%, or 0.003 J/m² for a twin of 0.02.", "doubts": ["Its work of separation is an upper bound, as a larger repeat or a further search may find a weaker cut."], "geometry": {"relation": "The upper grain is the lower one turned by 180° about the boundary's normal.", "disorientation_deg": 28.1, "lower_grain's_directions": {"x": "[001]", "y": "[3-50]"}, "r²SCAN_lattice_constants_A": [2.864, 2.864, 2.864], "in_series": ["symmetric tilt about [001], at 61.9° (the tilt angle, which is 0° on (100))"]}, "boundary_energy_J_m2": {"r²SCAN": 1.209, "PBEsol": 1.14, "RPBE": 0.996}, "work_of_separation_J_m2": {"r²SCAN": 3.06, "PBEsol": 3.2, "RPBE": 2.48}, "agreement": "The methods agree on the sign of the boundary's energy, and span 18% of r²SCAN's value. The methods agree on the sign of the work of separation, and span 24% of r²SCAN's value.", "r²SCAN_form": {"about": "A bond joins unlike atoms within 3.1 Å, so any between like atoms go uncounted. An atom is disturbed if its nearest shells, of twelve or more atoms, lie, as a root mean square, over a tenth of the shortest bond from their places in either grain. A hole's radius is the distance from its middle to the nearest nucleus. Counts are for one boundary.", "excess_volume_A3_per_A2": 0.32, "repeat_in_coincidence_cells": 1, "repeat's_area_A2": 47.8, "the_boundary's_plane_is": "a mirror", "disturbed_atoms_per_nm2": 50.2, "net_bonds_missing_per_nm2": 8.4, "bonds_cut_in_separation_per_nm2": 33.5, "shortest_distances_A": {"bicrystal": {"Al–Al": 2.6, "Al–Ni": 2.35, "Ni–Ni": 2.38}, "bulk": {"Al–Al": 2.86, "Al–Ni": 2.48, "Ni–Ni": 2.86}}, "roomiest_hole's_radius_A": {"bicrystal": 2.1, "bulk": 1.6}}, "r²SCAN_sites": {"about": "The 12 most disturbed of the boundary's unlike sites, and then the bulk's.", "columns": ["element", "height_over_the_boundary_A", "in_each_repeat", "bonds", "shortest_bond_A", "mean_bond_A", "voronoi_volume_A3"], "rows": [["Ni", 0.0, 1, 6, 2.35, 2.39, 11.4], ["Al", 0.0, 1, 6, 2.42, 2.44, 12.2], ["Ni", 0.0, 1, 10, 2.61, 2.72, 14.3], ["Al", 1.3, 2, 6, 2.43, 2.52, 13.1], ["Al", 0.0, 1, 10, 2.56, 2.64, 13.4], ["Ni", 1.19, 2, 6, 2.44, 2.5, 12.4], ["Al", 0.0, 1, 8, 2.48, 2.55, 12.7], ["Ni", 0.0, 1, 8, 2.5, 2.54, 12.5], ["Ni", 1.91, 2, 8, 2.4, 2.46, 11.6], ["Al", 1.81, 2, 8, 2.35, 2.44, 11.4], ["Ni", 2.23, 2, 8, 2.46, 2.58, 12.7], ["Al", 2.08, 2, 8, 2.46, 2.51, 12.1], ["Ni", "bulk", null, 8, 2.48, 2.48, 11.7], ["Al", "bulk", null, 8, 2.48, 2.48, 11.7]]}, "r²SCAN_other_forms": [{"repeat_in_coincidence_cells": 1, "boundary_energy_J_m2": 1.314, "excess_volume_A3_per_A2": 0.36}, {"repeat_in_coincidence_cells": 1, "boundary_energy_J_m2": 1.333, "excess_volume_A3_per_A2": 0.36}], "r²SCAN_structure": {"about": "The relaxed bicrystal, in Cartesian Å. One boundary lies at z = 14.07, and the other at about 0.", "cell": [[2.864, 0.0, 0.0], [0.0, 16.698, 0.0], [0.0, 0.0, 28.142]], "atoms": ["Al 0.00 8.01 0.00", "Al 0.00 14.22 0.00", "Al 0.00 3.84 0.00", "Ni 1.43 16.40 0.00", "Ni 1.43 5.88 0.00", "Ni 1.43 12.20 0.00", "Ni 1.43 9.86 1.19", "Al 0.00 1.48 1.30", "Al 0.00 11.75 1.81", "Ni 1.43 3.45 1.91", "Ni 1.43 13.78 2.07", "Al 0.00 5.49 2.08", "Ni 1.43 7.49 2.23", "Al 0.00 15.75 2.40", "Al 0.00 9.32 3.09", "Ni 1.43 0.96 3.19", "Ni 1.43 11.25 3.73", "Al 0.00 2.94 3.76", "Al 0.00 13.27 4.07", "Ni 1.43 4.96 4.09", "Ni 1.43 15.24 4.40", "Al 0.00 6.94 4.41", "Ni 1.43 8.84 5.08", "Al 0.00 0.46 5.10", "Al 0.00 10.78 5.66", "Ni 1.43 2.41 5.69", "Ni 1.43 12.78 6.04", "Al 0.00 4.43 6.06", "Ni 1.43 6.42 6.39", "Al 0.00 14.75 6.43", "Al 0.00 8.35 7.04", "Ni 1.43 0.00 7.04", "Al 0.00 1.95 7.64", "Ni 1.43 10.28 7.68", "Al 0.00 12.27 8.01", "Ni 1.43 3.92 8.03", "Ni 1.43 14.29 8.38", "Al 0.00 5.92 8.41", "Al 0.00 16.23 8.97", "Ni 1.43 7.85 8.99", "Al 0.00 9.76 9.66", "Ni 1.43 1.46 9.67", "Ni 1.43 11.74 9.98", "Al 0.00 3.43 10.00", "Al 0.00 13.76 10.31", "Ni 1.43 5.45 10.34", "Ni 1.43 15.74 10.88", "Al 0.00 7.38 10.98", "Al 0.00 0.95 11.67", "Ni 1.43 9.21 11.84", "Al 0.00 11.20 12.00", "Ni 1.43 2.91 12.01", "Ni 1.43 13.24 12.16", "Al 0.00 4.95 12.26", "Al 0.00 15.22 12.77", "Ni 1.43 6.84 12.88", "Al 0.00 8.69 14.07", "Al 0.00 2.48 14.07", "Al 0.00 12.86 14.07", "Ni 1.43 0.30 14.07", "Ni 1.43 10.82 14.07", "Ni 1.43 4.50 14.07", "Ni 1.43 6.84 15.26", "Al 0.00 15.22 15.37", "Al 0.00 4.95 15.88", "Ni 1.43 13.24 15.98", "Ni 1.43 2.91 16.14", "Al 0.00 11.20 16.15", "Ni 1.43 9.21 16.30", "Al 0.00 0.95 16.47", "Al 0.00 7.38 17.16", "Ni 1.43 15.74 17.26", "Ni 1.43 5.45 17.80", "Al 0.00 13.76 17.83", "Al 0.00 3.43 18.14", "Ni 1.43 11.74 18.16", "Ni 1.43 1.46 18.48", "Al 0.00 9.76 18.48", "Ni 1.43 7.85 19.15", "Al 0.00 16.23 19.17", "Al 0.00 5.92 19.73", "Ni 1.43 14.29 19.76", "Ni 1.43 3.92 20.11", "Al 0.00 12.27 20.14", "Ni 1.43 10.28 20.46", "Al 0.00 1.95 20.51", "Al 0.00 8.35 21.11", "Ni 1.43 0.00 21.11", "Al 0.00 14.75 21.71", "Ni 1.43 6.42 21.75", "Al 0.00 4.43 22.08", "Ni 1.43 12.78 22.10", "Ni 1.43 2.41 22.45", "Al 0.00 10.78 22.48", "Al 0.00 0.46 23.05", "Ni 1.43 8.84 23.06", "Al 0.00 6.94 23.73", "Ni 1.43 15.24 23.74", "Ni 1.43 4.96 24.05", "Al 0.00 13.27 24.07", "Al 0.00 2.94 24.38", "Ni 1.43 11.25 24.42", "Ni 1.43 0.96 24.95", "Al 0.00 9.32 25.05", "Al 0.00 15.75 25.75", "Ni 1.43 7.49 25.91", "Al 0.00 5.49 26.07", "Ni 1.43 13.78 26.08", "Ni 1.43 3.45 26.23", "Al 0.00 11.75 26.33", "Al 0.00 1.48 26.84", "Ni 1.43 9.86 26.95"]}, "run_times": ["search for the boundary's low forms, on the learned potential NEP89 (in LAMMPS) and the learned potential PET-MAD, 2 runs: 469 to 485 s each on 16 vCPUs (AMD EPYC, Intel Xeon).", "r²SCAN relaxation of the bulk, in our DFT code (2 atoms): 13 s on 16 vCPUs (AMD EPYC).", "r²SCAN relaxation of one form of the boundary, with single points of it and of the perfect crystal, in our DFT code, 3 runs (112 atoms): 235 to 322 s each on 16 vCPUs (AMD EPYC).", "r²SCAN relaxation of one form of the boundary, with single points of it and of the perfect crystal, in our DFT code (244 atoms): 462 s on 32 vCPUs (AMD EPYC).", "r²SCAN single points of the bicrystal and the perfect crystal, in our DFT code, 3 runs (112 atoms): 424 to 639 s each on 32 vCPUs (AMD EPYC).", "search for the weakest cut, on the learned potential PET-MAD (112 atoms): 98 s on 16 vCPUs (AMD EPYC).", "r²SCAN relaxation and single point of the cleaved cell, in our DFT code, 2 runs (112 atoms): 1,082 to 1,389 s each on 32 vCPUs (AMD EPYC).", "PBEsol relaxation of the bulk, in our DFT code (2 atoms): 12 s on 16 vCPUs (AMD EPYC).", "PBEsol single points of the bicrystal and the perfect crystal, in our DFT code (112 atoms): 326 s on 16 vCPUs (AMD EPYC).", "PBEsol single point of the cleaved cell, in our DFT code (112 atoms): 352 s on 32 vCPUs (AMD EPYC).", "RPBE relaxation of the bulk, in our DFT code (2 atoms): 17 s on 16 vCPUs (AMD EPYC).", "RPBE single points of the bicrystal and the perfect crystal, in our DFT code (112 atoms): 468 s on 16 vCPUs (AMD EPYC).", "RPBE single point of the cleaved cell, in our DFT code (112 atoms): 368 s on 32 vCPUs (AMD EPYC)."]}